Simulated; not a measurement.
{"series": "Single impacts of Ar on a rearranged form of amorphous Si₃N₄ with NH₂ and NH, along the normal, aimed at a point 0.1 Å from the highest Si atom", "what_changes": "the impact's energy", "about": "These values are gathered from the members' own records, and the series may have further members that aren't given here. A pair of members is compared in the methods that have both. The methods disagree on it if two put it in opposite orders, each by more than any stated margin, and it's otherwise too close to tell if one is within that margin. Signs are counted likewise. A percentage is null where the mean size is within the margin. Agreement between methods doesn't show that they're right.", "quantities": [{"quantity": "the share of its energy that the projectile takes away, in %", "methods_and_checks": ["Each value is from one trajectory of a neutral atom into a slab at rest, by Born–Oppenheimer dynamics in VASP in the functional that is named. It hasn't been checked against measurements. The periodic cells are small, which can change what leaves and the damage. Such cells were tested against much larger ones with Ar, on a learned potential. Where either cell lost an atom off its top, both lost as many in about 70%. The counts of broken bonds differed by 28% of their mean. Bonds are judged by distance."], "members": [{"member": "15 eV", "note": "In r²SCAN: The Ar is reflected, and keeps 3.01 eV (20.0% of its energy). Nothing else leaves within 252 fs. No bond is left broken or new. Its own record lists a doubt.", "r²SCAN": 20.0}, {"member": "25 eV", "note": "In r²SCAN: The Ar is reflected, and keeps 1.71 eV (6.8% of its energy). Nothing else leaves within 347 fs. Once relaxed, atoms of the slab that have moved by over 1 Å: 1 Si, 3 N and 7 H (the deepest began 2.6 Å beneath the host's top). The furthest move is 3.73 Å. Bonds between its remaining atoms that are broken: 3 Si–N and 1 N–H. New ones: 3 Si–N, 1 Si–H and 1 N–N (1.43 to 1.95 Å). Its own record lists a doubt.", "r²SCAN": 6.8}, {"member": "35 eV", "note": "In r²SCAN: The Ar is reflected, and keeps 0.85 eV (2.4% of its energy). Nothing else leaves within 287 fs. Once relaxed, atoms of the slab that have moved by over 1 Å: 2 Si, 3 N and 6 H (the deepest began 2.1 Å beneath the host's top), of which 2 took a like atom's place (1 with no change of bonds, as when a group turns). The furthest move is 3.91 Å. Bonds between its remaining atoms that are broken: 3 Si–N. New ones: 6 Si–N (1.70 to 2.13 Å). Its own record lists a doubt.", "r²SCAN": 2.4}, {"member": "50 eV", "note": "In r²SCAN: The Ar is reflected, and keeps 1.52 eV (3.0% of its energy). Knocked off the top: H. Once relaxed, atoms of the slab that have moved by over 1 Å: 3 Si, 6 N and 10 H (the deepest began 4.3 Å beneath the host's top), of which 1 took a like atom's place (1 with no change of bonds, as when a group turns). The furthest move is 4.20 Å. Bonds between its remaining atoms that are broken: 6 Si–N. New ones: 7 Si–N (1.71 to 1.97 Å). Its own record lists a doubt.", "r²SCAN": 3.0}, {"member": "75 eV", "note": "In r²SCAN: The Ar is reflected, and keeps 1.44 eV (1.9% of its energy). Knocked off the top: H. Once relaxed, atoms of the slab that have moved by over 1 Å: 2 Si, 5 N and 8 H (the deepest began 5.8 Å beneath the host's top), of which 2 took a like atom's place. The furthest move is 4.16 Å. Bonds between its remaining atoms that are broken: 11 Si–N and 1 N–H. New ones: 12 Si–N and 1 N–H (1.02 to 1.98 Å). Its own record lists a doubt.", "r²SCAN": 1.9}]}, {"quantity": "the projectile's greatest depth beneath the host's highest atom, in Å", "methods_and_checks": ["Each value is from one trajectory of a neutral atom into a slab at rest, by Born–Oppenheimer dynamics in VASP in the functional that is named. It hasn't been checked against measurements."], "members": [{"member": "15 eV", "note": "Its own record lists a doubt.", "r²SCAN": -0.14}, {"member": "25 eV", "note": "Its own record lists a doubt.", "r²SCAN": 0.25}, {"member": "35 eV", "note": "Its own record lists a doubt.", "r²SCAN": 0.59}, {"member": "50 eV", "note": "Its own record lists a doubt.", "r²SCAN": 0.82}, {"member": "75 eV", "note": "Its own record lists a doubt.", "r²SCAN": 1.05}]}, {"quantity": "the greatest kinetic energy of any of the slab's atoms, in eV", "methods_and_checks": ["Each value is from one trajectory of a neutral atom into a slab at rest, by Born–Oppenheimer dynamics in VASP in the functional that is named. It hasn't been checked against measurements."], "members": [{"member": "15 eV", "note": "Its own record lists a doubt.", "r²SCAN": 6.52}, {"member": "25 eV", "note": "Its own record lists a doubt.", "r²SCAN": 10.8}, {"member": "35 eV", "note": "Its own record lists a doubt.", "r²SCAN": 14.39}, {"member": "50 eV", "note": "Its own record lists a doubt.", "r²SCAN": 20.41}, {"member": "75 eV", "note": "Its own record lists a doubt.", "r²SCAN": 17.57}]}, {"quantity": "the potential energy at the step with the greatest force on the projectile, in eV", "methods_and_checks": ["Single points in VASP on structures from one r²SCAN trajectory for each member, counted from the slab at rest and the projectile far away. All the methods share those structures, and what an impact leaves is partly chance, so their agreement doesn't make a jump between members a trend. No such energy has been checked against a measurement."], "members": [{"member": "15 eV", "note": "Its own record lists a doubt.", "r²SCAN": 5.07, "r²SCAN+rVV10": 4.99, "PBEsol": 4.72, "RPBE": 5.35}, {"member": "25 eV", "note": "Its own record lists a doubt.", "r²SCAN": 7.67, "r²SCAN+rVV10": 7.57, "PBEsol": 7.15, "RPBE": 7.9}, {"member": "35 eV", "note": "Its own record lists a doubt.", "r²SCAN": 10.06, "r²SCAN+rVV10": 9.96, "PBEsol": 9.39, "RPBE": 10.24}, {"member": "50 eV", "note": "Its own record lists a doubt.", "r²SCAN": 12.07, "r²SCAN+rVV10": 11.97, "PBEsol": 11.26, "RPBE": 12.11}, {"member": "75 eV", "note": "Its own record lists a doubt.", "r²SCAN": 27.52, "r²SCAN+rVV10": 27.28, "PBEsol": 26.24, "RPBE": 27.91}], "agreement": {"margin": 0.2, "all methods": {"on_each_member's_sign": {"agree": 5, "disagree": 0}, "on_each_pair's_order": {"agree": 10, "disagree": 0}}, "r²SCAN+rVV10 against r²SCAN": {"on_each_member's_sign": {"agree": 5, "disagree": 0}, "on_each_pair's_order": {"agree": 10, "disagree": 0}, "mean_difference": -0.124, "mean_absolute_difference_as_percent_of_the_mean_size": 1.0, "mean_absolute_difference_in_changes_between_members_as_percent_of_their_mean_size": 0.6}, "PBEsol against r²SCAN": {"on_each_member's_sign": {"agree": 5, "disagree": 0}, "on_each_pair's_order": {"agree": 10, "disagree": 0}, "mean_difference": -0.726, "mean_absolute_difference_as_percent_of_the_mean_size": 5.8, "mean_absolute_difference_in_changes_between_members_as_percent_of_their_mean_size": 4.4}, "RPBE against r²SCAN": {"on_each_member's_sign": {"agree": 5, "disagree": 0}, "on_each_pair's_order": {"agree": 10, "disagree": 0}, "mean_difference": 0.224, "mean_absolute_difference_as_percent_of_the_mean_size": 1.8, "mean_absolute_difference_in_changes_between_members_as_percent_of_their_mean_size": 1.6}}}, {"quantity": "the lasting energy of the relaxed slab and of all that left it, in eV", "methods_and_checks": ["Single points in VASP on structures from one r²SCAN trajectory for each member, counted from the slab at rest and the projectile far away. All the methods share those structures, and what an impact leaves is partly chance, so their agreement doesn't make a jump between members a trend. No such energy has been checked against a measurement. The periodic cells are small, which can change what leaves and the damage. Such cells were tested against much larger ones with Ar, on a learned potential. Where either cell lost an atom off its top, both lost as many in about 70%. The counts of broken bonds differed by 28% of their mean. Bonds are judged by distance."], "members": [{"member": "15 eV", "note": "No bond is left broken or new. Its own record lists a doubt."}, {"member": "25 eV", "note": "Its own record lists a doubt.", "r²SCAN": 3.47, "r²SCAN+rVV10": 3.41, "PBEsol": 3.13, "RPBE": 3.13}, {"member": "35 eV", "note": "Its own record lists a doubt.", "r²SCAN": 4.73, "r²SCAN+rVV10": 4.7, "PBEsol": 4.05, "RPBE": 3.9}, {"member": "50 eV", "note": "Its own record lists a doubt.", "r²SCAN": 7.67, "r²SCAN+rVV10": 7.68, "PBEsol": 7.44, "RPBE": 7.09}, {"member": "75 eV", "note": "Its own record lists a doubt.", "r²SCAN": 8.65, "r²SCAN+rVV10": 8.64, "PBEsol": 8.33, "RPBE": 7.93}], "agreement": {"margin": 0.3, "all methods": {"on_each_member's_sign": {"agree": 4, "disagree": 0}, "on_each_pair's_order": {"agree": 6, "disagree": 0}}, "r²SCAN+rVV10 against r²SCAN": {"on_each_member's_sign": {"agree": 4, "disagree": 0}, "on_each_pair's_order": {"agree": 6, "disagree": 0}, "mean_difference": -0.0225, "mean_absolute_difference_as_percent_of_the_mean_size": 0.4, "mean_absolute_difference_in_changes_between_members_as_percent_of_their_mean_size": 1.2}, "PBEsol against r²SCAN": {"on_each_member's_sign": {"agree": 4, "disagree": 0}, "on_each_pair's_order": {"agree": 6, "disagree": 0}, "mean_difference": -0.393, "mean_absolute_difference_as_percent_of_the_mean_size": 6.4, "mean_absolute_difference_in_changes_between_members_as_percent_of_their_mean_size": 7.4}, "RPBE against r²SCAN": {"on_each_member's_sign": {"agree": 4, "disagree": 0}, "on_each_pair's_order": {"agree": 6, "disagree": 0}, "mean_difference": -0.618, "mean_absolute_difference_as_percent_of_the_mean_size": 10.1, "mean_absolute_difference_in_changes_between_members_as_percent_of_their_mean_size": 8.7}}}]}